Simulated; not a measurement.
{"property": "local vibrational modes of a defect", "host": "4H-SiC", "formula": "SiC", "defect": "an interstitial C paired with an interstitial C", "symbol": "C_i–C_i", "charge": "0", "space_group_of_the_host": "P6_3mc", "series": ["Local modes of an interstitial C paired with another defect, in 4H-SiC", "Local modes of C_i–C_i in 4H-SiC, by charge", "Local modes of C_i–C_i(0) across hosts"], "method": "Every value is calculated by DFT, and not measured, in the plane-wave PAW program VASP 6.6.1, and is in the meta-GGA r²SCAN unless it's under another method's name. The cell has 96 sites, on the lattice of r²SCAN in our DFT code, with one mean-value k-point, a cutoff of 500 eV and the PAW files C_GW_new and Si. Each run began with a rough one in PBEsol. The form and spin that it starts from were the lowest at this charge in HSE06, in a search of many sites, shapes and spins in our DFT code, on an earlier build, in which this charge is stable for some Fermi levels. That leaves out states whose carrier spreads into the host's bands. Such a search misses a lower form in about 4% of cases. r²SCAN relaxed that start, and moved each light atom (C#2 and C#1) by ±0.02 Å along three axes. The other force constants began as the perfect supercell's in r²SCAN, with guessed springs for new bonds. Those that a local mode needs were then calculated, by further moves along it, until at least 95% of it lay along calculated moves. That analysis is by our own code. To compare methods, the screened hybrid HSE06 and the GGAs PBEsol and RPBE were each set to relax the defect in that cell, and to move it there along the highest of those modes, up to three (only the highest of a degenerate set), allowing for a small change in their shape. All keep that one lattice. Each method's own would change its values. There is no dispersion term, spin–orbit coupling, temperature or zero-point expansion of the lattice.", "lab_check": "For modes of heavier atoms, r²SCAN passed a check against 45 measured lines in semiconductors, with none in an oxide. It found no mode for one. Its harmonic values of the rest were 2.0% off on average and 9% at worst, and its changes between defects in one host were 8% off, with the right sign in 269 of the 270 that were over 3%. HSE06 was about 2% off, and PBEsol and RPBE 3 to 4% too low. Over both H and heavier atoms, 45 isotope shifts were 4.6% off. Most of the measured lines were read in abstracts, reviews and tables, and no mode in a gap of the host's bands was among them.", "known_error": "In 95 defects in oxides, nitrides and other crystals with wide gaps, a cell of about twice this size changed local modes by 0.5% on average and 2.6% at most, but for one that relaxed otherwise. A 2×2×2 k-mesh changed those of about 120 defects by 0.2% on average and 3% at most. Harder PAW files at 950 eV changed 115 defects' modes by 0.5% on average and 7% at most. Moving every atom changed three defects' by at most 0.2%. A mode near a band's edge can count as local in one cell and not in another, and one can be missed if it's weakly localised, above all in a gap, or if it lies mostly on a displaced neighbour. Under 1,000 cm⁻¹ HSE06's values, which come from its forces, are now and then rough. ", "definitions": "A local mode here lies outside the perfect crystal's phonon bands (over 1% above their top, or in a gap and 2.5% clear of them), and has at least 30% of its kinetic energy on the light atoms and their neighbours. The defect's other atoms may have modes of their own, which are given apart, and only where they were calculated and lie over 2% above the bands. The point group is that of the atoms within about 3 Å of the defect, to 0.05 Å. Modes that it makes degenerate are given as one, at their mean, since the cell's shape and its k-points can split them, and can lower the point group too. Wavenumbers are harmonic unless they're called anharmonic, and are for each element's commonest isotope. Whether a mode shows in infrared absorption or Raman scattering isn't calculated. A light atom's force constants and own wavenumbers are with every other atom held, along its three principal axes, and aren't lines of a spectrum. Its quartiles are those of the wavenumbers among which its kinetic energy along that axis is shared once all atoms move. Inside the host's bands these are rough, since they rest mostly on the perfect crystal's force constants, and are no sharp lines. A small v is a vacancy.", "structure_in_r²SCAN": {"shape": "One C lies between the sites, with 2 C at 1.35 to 1.42 Å and 1 Si at 1.71 Å. One C lies 0.89 Å from a 4-fold site of C, with 2 C at 1.35 to 1.44 Å and 2 Si at 1.75 to 2.16 Å. Those two atoms are 1.35 Å apart. Of the host's other atoms, these have drawn apart: Si–C from 1.88 to 2.88 Å and C–Si from 1.89 to 2.93 Å.", "point_group": "Cs", "atoms_Å": {"C#1": "0.000 0.000 0.000", "C#2": "-0.175 -0.103 1.339", "C#3": "1.010 0.582 -0.818", "C#4": "-1.395 -0.809 1.648", "Si#5": "-1.469 -0.853 -0.216", "Si#6": "1.003 0.575 2.443", "C#7": "0.713 0.407 4.267", "Si#8": "-2.571 0.352 2.395"}, "largest_force_left_eV/Å": 0.009}, "electrons_in_r²SCAN": {"net_spin_μB": 0, "least_gap_within_one_spin_at_the_k_point_eV": 2.32, "energies_of_other_net_spins_above_it_unrelaxed_eV": {"2 μB": 2.38}}, "top_of_the_host's_phonon_bands_in_r²SCAN": "956 cm⁻¹, from the force constants of a perfect cell of 160 sites. Those lack the long-range field of the longest longitudinal optical waves, which may lie higher, or in a gap. Without that field a gap among the optical bands can also close, and a mode in it then isn't listed.", "local_modes": [{"r²SCAN_wavenumber_cm⁻¹": 1604, "degeneracy": 1, "lies": "68% above the host's phonon bands", "motion": "It's shared by C#1 and C#2.", "shares_of_its_kinetic_energy": {"C#1": 0.62, "C#2": 0.27, "C#3": 0.1}, "moves_for_a_longest_of_1": {"C#1": "0.51 0.29 -0.81", "C#2": "-0.05 -0.03 0.66", "C#3": "-0.28 -0.16 0.25", "Si#5": "-0.06 -0.04 -0.02"}, "changes_of_bonds_with_those_moves": {"C#1–C#2": 1.54, "C#2–C#4": -0.19, "C#2–Si#6": -0.4, "C#2–Si#5": 0.5, "C#1–C#3": -1.35, "C#1–Si#5": 0.56}, "direction_of_C#1's_move": "36° from the c axis", "isotopes_in_r²SCAN": [{"change": "¹³C in place of ¹²C at C#2 and C#1", "wavenumber_cm⁻¹": 1548, "shift_cm⁻¹": -55.4}, {"change": "¹³C in place of ¹²C at C#3", "wavenumber_cm⁻¹": 1598, "shift_cm⁻¹": -6.0}], "by_method_cm⁻¹": {"r²SCAN": 1604, "HSE06": 1636, "PBEsol": 1583, "RPBE": 1577}, "methods'_range_as_%_of_their_mean": 3.7}, {"r²SCAN_wavenumber_cm⁻¹": 1380, "degeneracy": 1, "lies": "44% above the host's phonon bands", "motion": "It's shared by C#1 and C#2.", "shares_of_its_kinetic_energy": {"C#1": 0.41, "C#2": 0.41, "C#3": 0.09, "C#4": 0.03, "Si#5": 0.03, "Si#6": 0.02}, "moves_for_a_longest_of_1": {"C#1": "0.81 0.47 0.37", "C#2": "-0.56 -0.32 -0.76", "C#3": "-0.37 -0.21 0.21", "C#4": "0.23 0.14 0.06", "Si#5": "-0.14 -0.08 -0.01", "Si#6": "0.10 0.06 0.09"}, "changes_of_bonds_with_those_moves": {"C#1–C#2": -0.88, "C#2–C#4": -0.72, "C#2–Si#6": 1.13, "C#2–Si#5": -0.88, "C#1–C#3": -1.02, "C#1–Si#5": 1.13}, "direction_of_C#1's_move": "69° from the c axis", "isotopes_in_r²SCAN": [{"change": "¹³C in place of ¹²C at C#2 and C#1", "wavenumber_cm⁻¹": 1335, "shift_cm⁻¹": -44.7}, {"change": "¹³C in place of ¹²C at C#3", "wavenumber_cm⁻¹": 1375, "shift_cm⁻¹": -4.8}], "by_method_cm⁻¹": {"r²SCAN": 1380, "HSE06": 1398, "PBEsol": 1335, "RPBE": 1341}, "methods'_range_as_%_of_their_mean": 4.6}, {"r²SCAN_wavenumber_cm⁻¹": 1327, "degeneracy": 1, "lies": "39% above the host's phonon bands", "motion": "It mainly stretches C#4–C#2.", "shares_of_its_kinetic_energy": {"C#2": 0.49, "C#4": 0.35, "C#1": 0.1, "C#3": 0.04}, "moves_for_a_longest_of_1": {"C#1": "0.36 0.21 0.16", "C#2": "0.82 0.47 -0.31", "C#3": "-0.19 -0.11 0.17", "C#4": "-0.68 -0.39 0.30", "Si#5": "-0.07 -0.04 -0.06", "Si#6": "-0.06 -0.03 -0.06"}, "changes_of_bonds_with_those_moves": {"C#1–C#2": -0.55, "C#2–C#4": 1.83, "C#2–Si#6": -0.63, "C#2–Si#5": 0.54, "C#1–C#3": -0.52, "C#1–Si#5": 0.52}, "direction_of_C#2's_move": "72° from the c axis", "isotopes_in_r²SCAN": [{"change": "¹³C in place of ¹²C at C#2 and C#1", "wavenumber_cm⁻¹": 1297, "shift_cm⁻¹": -29.9}, {"change": "¹³C in place of ¹²C at C#4", "wavenumber_cm⁻¹": 1310, "shift_cm⁻¹": -17.7}], "by_method_cm⁻¹": {"r²SCAN": 1327, "HSE06": 1349, "PBEsol": 1318, "RPBE": 1312}, "methods'_range_as_%_of_their_mean": 2.8}, {"r²SCAN_wavenumber_cm⁻¹": 988, "degeneracy": 1, "lies": "3% above the host's phonon bands, but so near them that the longest longitudinal optical waves, which the cell lacks, may reach it", "motion": "It's mostly a motion of other atoms, with under a tenth of its kinetic energy on C#2 and C#1.", "shares_of_its_kinetic_energy": {"C#4": 0.6, "Si#8": 0.07, "Si#5": 0.04}, "moves_for_a_longest_of_1": {"C#1": "-0.04 0.02 -0.05", "C#2": "-0.02 -0.10 -0.02", "C#3": "-0.04 0.14 -0.02", "C#4": "-0.54 0.83 0.13", "Si#5": "0.09 -0.13 -0.02", "Si#8": "0.13 -0.16 -0.08"}, "isotopes_in_r²SCAN": [{"change": "¹³C in place of ¹²C at C#4", "wavenumber_cm⁻¹": 966, "shift_cm⁻¹": -21.8}]}, {"r²SCAN_wavenumber_cm⁻¹": 974, "degeneracy": 1, "lies": "2% above the host's phonon bands, but so near them that the longest longitudinal optical waves, which the cell lacks, may reach it", "shares_of_its_kinetic_energy": {"C#4": 0.53, "C#3": 0.11, "C#2": 0.11, "C#1": 0.04, "Si#6": 0.03, "Si#5": 0.02}, "moves_for_a_longest_of_1": {"C#1": "-0.03 -0.02 -0.26", "C#2": "-0.39 -0.21 -0.07", "C#3": "0.27 0.13 -0.35", "C#4": "-0.26 -0.32 0.91", "Si#5": "0.01 0.04 -0.13", "Si#6": "0.10 0.05 0.12", "C#7": "-0.03 -0.02 -0.08", "Si#8": "0.06 -0.04 -0.07"}, "changes_of_bonds_with_those_moves": {"C#1–C#2": 0.24, "C#2–C#4": 0.16, "C#2–Si#6": 0.55, "C#2–Si#5": -0.28, "C#1–C#3": 0.33}, "isotopes_in_r²SCAN": [{"change": "¹³C in place of ¹²C at C#2 and C#1", "wavenumber_cm⁻¹": 970, "shift_cm⁻¹": -4.7}, {"change": "¹³C in place of ¹²C at C#4", "no_value": "It then mixes with other modes, or no longer counts as local."}]}, {"r²SCAN_wavenumber_cm⁻¹": 967, "degeneracy": 1, "lies": "1% above the host's phonon bands, but so near them that the longest longitudinal optical waves, which the cell lacks, may reach it", "shares_of_its_kinetic_energy": {"C#3": 0.34, "C#1": 0.17, "Si#5": 0.12, "C#2": 0.08, "Si#6": 0.03}, "moves_for_a_longest_of_1": {"C#1": "0.50 0.29 0.43", "C#2": "0.12 0.06 0.46", "C#3": "0.32 0.20 -0.92", "C#4": "0.08 0.13 -0.13", "Si#5": "-0.33 -0.20 -0.06", "Si#6": "-0.09 -0.05 -0.18", "C#7": "-0.08 -0.04 0.12"}, "changes_of_bonds_with_those_moves": {"C#2–C#4": -0.12, "C#2–Si#6": -0.59, "C#2–Si#5": 0.73, "C#1–C#3": 0.62, "C#1–Si#5": 1.02}, "isotopes_in_r²SCAN": [{"change": "¹³C in place of ¹²C at C#2 and C#1", "no_value": "It then mixes with other modes, or no longer counts as local."}, {"change": "¹³C in place of ¹²C at C#3", "no_value": "It then mixes with other modes, or no longer counts as local."}]}, {"r²SCAN_wavenumber_cm⁻¹": 715, "degeneracy": 1, "lies": "in the gap between the host's phonon bands, from 627 to 740 cm⁻¹", "motion": "It's mostly a motion of other atoms, with under a tenth of its kinetic energy on C#2 and C#1.", "shares_of_its_kinetic_energy": {"C#4": 0.29, "C#7": 0.14, "Si#6": 0.11, "Si#5": 0.06, "C#3": 0.06, "C#1": 0.04, "C#2": 0.03}, "moves_for_a_longest_of_1": {"C#1": "0.10 0.05 -0.34", "C#2": "-0.22 -0.11 -0.20", "C#3": "0.36 0.22 -0.14", "C#4": "-0.64 -0.37 -0.67", "Si#5": "-0.09 -0.05 0.27", "Si#6": "0.33 0.18 0.14", "C#7": "0.38 0.24 0.53", "Si#8": "-0.01 0.06 0.10"}, "changes_of_bonds_with_those_moves": {"C#1–C#2": 0.19, "C#2–C#4": 0.38, "C#2–Si#6": 0.7, "C#2–Si#5": -0.43, "C#1–C#3": 0.14, "C#1–Si#5": 0.14}, "isotopes_in_r²SCAN": [{"change": "¹³C in place of ¹²C at C#2 and C#1", "wavenumber_cm⁻¹": 714, "shift_cm⁻¹": -2.0}, {"change": "¹³C in place of ¹²C at C#4", "wavenumber_cm⁻¹": 706, "shift_cm⁻¹": -9.3}]}], "light_atoms_in_r²SCAN": [{"atom": "C#2", "neighbours_Å": {"C#1": 1.354, "C#4": 1.443, "Si#6": 1.751, "Si#5": 2.157}, "principal_axes": [{"axis": "-0.45 -0.26 -0.85", "force_constant_eV/Å²": 63.6, "own_wavenumber_cm⁻¹": 1201, "quartiles_cm⁻¹": [790, 1380, 1380]}, {"axis": "0.74 0.43 -0.52", "force_constant_eV/Å²": 53.8, "own_wavenumber_cm⁻¹": 1104, "quartiles_cm⁻¹": [460, 1330, 1330]}, {"axis": "0.50 -0.87 0.00", "force_constant_eV/Å²": 10.6, "own_wavenumber_cm⁻¹": 491, "quartiles_cm⁻¹": [350, 510, 580]}]}, {"atom": "C#1", "neighbours_Å": {"C#2": 1.354, "C#3": 1.424, "Si#5": 1.712}, "principal_axes": [{"axis": "-0.69 -0.40 0.60", "force_constant_eV/Å²": 79.5, "own_wavenumber_cm⁻¹": 1342, "quartiles_cm⁻¹": [720, 1600, 1600]}, {"axis": "0.52 0.30 0.80", "force_constant_eV/Å²": 49.6, "own_wavenumber_cm⁻¹": 1060, "quartiles_cm⁻¹": [530, 970, 1380]}, {"axis": "-0.50 0.87 0.00", "force_constant_eV/Å²": 9.56, "own_wavenumber_cm⁻¹": 466, "quartiles_cm⁻¹": [330, 450, 570]}]}], "bonds_by_method_Å": {"C#1–C#2": {"r²SCAN": 1.354, "HSE06": 1.35, "PBEsol": 1.362, "RPBE": 1.363}}, "host_crystal": {"primitive_cell_Å": ["3.0779 0.0000 0.0000", "-1.5390 2.6655 0.0000", "0.0000 0.0000 10.0772"], "supercell_matrices": {"96 sites": [[4, 2, 0], [-2, 2, 0], [1, 2, 1]]}}, "run_times": ["r²SCAN relaxation, force constants and local modes, in VASP, in the small cell (98 atoms): 2,550 s on 16 vCPUs (AMD EPYC).", "HSE06 relaxation and displacements, in VASP, in the small cell (98 atoms): 1,168 s on 32 vCPUs (AMD EPYC).", "PBEsol relaxation and displacements, in VASP, in the small cell (98 atoms): 349 s on 16 vCPUs (Intel Xeon).", "RPBE relaxation and displacements, in VASP, in the small cell (98 atoms): 2,348 s on 16 vCPUs (Intel Xeon).", "r²SCAN single point at another spin, in VASP, in the small cell (98 atoms): 114 s on 16 vCPUs (AMD EPYC)."]}